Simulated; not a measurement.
{"formula": "Fr5InCl6", "space_group": "C2/m", "property": "orbital make-up of the electronic states", "method": {"name": "r²SCAN+rVV10, with Löwdin's projections of the states", "program": "our DFT code", "known_error": "In our tests on 61 crystals, our DFT code and VASP agreed within 0.05 eV on a centre and 1 point on a share nine times in ten, but another choice of orbitals often changes a share by 10 to 60% of itself, and typically moves a centre by 0.1 eV, or by 0.3 for an early metal's d and 0.7 for a metal's p."}, "notes": ["Our DFT code projects the states on free atoms' orbitals, made orthogonal by Löwdin's method, and our own script averages over energy, so counts and shares are approximate.", "A shell's centre is the mean energy of the middle 80% of its filled states, over all its element's atoms, and its marks are the means around their 10% and 90% points. Its count includes its share of the bonds, so a formally empty shell has one too.", "Energies are from the valence-band top, and states are counted down to −17 eV. A shell may have gaps between its marks, so its centre is a mean and needn't be a level. Weight in a distant band can pull a mark far out, and the centre too.", "The shares of the highest filled and the lowest empty state are means over any states that are degenerate with them. Those within 0.3 eV can differ, since a flatter band nearby can outweigh that state.", "These states are calculated without spin–orbit coupling, which would split In 5p.", "The remaining notes are on the crystal's structure and ground state.", "Nearly all the compounds of Fr from which the hull is built are copies of like elements' compounds, so a missing competing phase is likelier than usual.", "The gap of a halide in r²SCAN+rVV10 is typically 25 to 35% too narrow, by our tests."], "caution": "Some of these results are doubtful; see the notes after them.", "values": {"filled_shells": {"In 5s": {"electrons_per_atom": 1.9, "centre_eV": -1.87, "lower_mark_eV": -3.4, "upper_mark_eV": 0.0}, "In 5p": {"electrons_per_atom": 0.7, "centre_eV": null, "lower_mark_eV": null, "upper_mark_eV": -1.7}, "Cl 3p": {"electrons_per_atom": 5.7, "centre_eV": -1.67, "lower_mark_eV": -2.5, "upper_mark_eV": -1.3}}, "shares_within_0.3_eV_of_the_valence_band_top_percent": {"Cl 3p": 51, "In 5s": 45, "the rest": 5}, "shares_within_0.3_eV_of_the_conduction_band_bottom_percent": {"In 5p": 41, "Cl 3p": 7, "In 5s": 1, "the rest": 51}, "shares_of_the_highest_filled_state_percent": {"Cl 3p": 52, "In 5s": 45, "the rest": 3}, "shares_of_the_lowest_empty_state_percent": {"In 5p": 6, "In 5s": 6, "Cl 3p": 4, "the rest": 83}}, "structure": {"cell": {"a": 8.507, "b": 14.703, "c": 8.493, "beta": 109.55}, "sites": [["Fr", "2a", 0, 0, 0], ["Fr", "4g", 0, 0.3278, 0], ["Fr", "4h", 0, 0.1647, 0.5], ["In", "2d", 0, 0.5, 0.5], ["Cl", "4i", 0.2695, 0, 0.7448], ["Cl", "8j", 0.2341, 0.3436, 0.736]], "relaxed_in": "r²SCAN+rVV10", "starting_structure": "a guess, made by putting other elements into another crystal's structure, with its cell estimated from like compounds, by learned potentials and a fit to DFT's volumes"}, "ground_state": {"method": "r²SCAN+rVV10", "program": "our DFT code", "energy_above_hull_meV_per_atom": 80, "magnetic_order": "none"}, "notes_on_the_results": {"notes": ["Part of In 5p lies far down, among the s bands, which pull its lower mark down to −13.9 eV, and can pull its centre too, which comes out at −3.83 eV, so neither is given as a value.", "The rest of the states lies in shells that aren't named, such as most elements' outer s, or in no orbital, as between the atoms. At the conduction-band bottom it is so large that the named shells are a poor description. Most metals' empty p shells aren't projected on, so their neighbours' counts and shares take in part of that weight."]}, "run_times": {"this_property": ["Our DFT code, r²SCAN+rVV10 single point with density of states (12 atoms, 48 k-points, 448-point k-mesh for the density of states): 67 s on 16 vCPUs (Intel Xeon)."]}}